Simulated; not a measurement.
{"property": "local vibrational modes of a defect", "host": "cubic BN", "formula": "BN", "defect": "O on a site of N paired with a vacancy of B", "symbol": "O_N–v_B", "charge": "-2", "space_group_of_the_host": "F-43m", "series": ["Local modes of O on a site of N paired with another defect, in cubic BN", "Local modes of O_N–v_B in cubic BN, by charge", "Local modes of O_N–v_B(-2) across hosts"], "method": "Every value is calculated by DFT, and not measured, in the plane-wave PAW program VASP 6.6.1, and is in the meta-GGA r²SCAN unless it's under another method's name. The cell has 96 sites, on the lattice of r²SCAN in our DFT code, with one mean-value k-point, a cutoff of 500 eV and the PAW files B_GW, N_GW_new and O_GW_new. Its charge has a uniform background, and its forces no correction for that. Each run began with a rough one in PBEsol, from neutral atoms, whose mismatch in charge can set off a BRMIX warning there. The form and spin that it starts from were the lowest at this charge in HSE06, in a search of many sites, shapes and spins in our DFT code, on an earlier build, in which this charge is stable for some Fermi levels. That leaves out states whose carrier spreads into the host's bands. Such a search misses a lower form in about 4% of cases. r²SCAN relaxed that start, and moved the light atom (O#1) by ±0.02 Å along three axes. The other force constants began as the perfect supercell's in r²SCAN, with guessed springs for new bonds. Those that a local mode needs were then calculated, by further moves along it, until at least 95% of it lay along calculated moves. That analysis is by our own code. To compare methods, the screened hybrid HSE06 and the GGAs PBEsol and RPBE were each set to relax the defect in that cell, and to move one light atom there along its stiffest axis. As a check, r²SCAN did the same in a larger cell, of 216 sites. All keep that one lattice. Each method's own would change its values. There is no dispersion term, spin–orbit coupling, temperature or zero-point expansion of the lattice.", "lab_check": "For modes of heavier atoms, r²SCAN passed a check against 45 measured lines in semiconductors, with none in an oxide. It found no mode for one. Its harmonic values of the rest were 2.0% off on average and 9% at worst, and its changes between defects in one host were 8% off, with the right sign in 269 of the 270 that were over 3%. HSE06 was about 2% off, and PBEsol and RPBE 3 to 4% too low. Over both H and heavier atoms, 45 isotope shifts were 4.6% off. Most of the measured lines were read in abstracts, reviews and tables, and no mode in a gap of the host's bands was among them.", "known_error": "In 95 defects in oxides, nitrides and other crystals with wide gaps, a cell of about twice this size changed local modes by 0.5% on average and 2.6% at most, but for one that relaxed otherwise. A 2×2×2 k-mesh changed those of about 120 defects by 0.2% on average and 3% at most. Harder PAW files at 950 eV changed 115 defects' modes by 0.5% on average and 7% at most. Moving every atom changed three defects' by at most 0.2%. A mode near a band's edge can count as local in one cell and not in another, and one can be missed if it's weakly localised, above all in a gap, or if it lies mostly on a displaced neighbour. Under 1,000 cm⁻¹ HSE06's values, which come from its forces, are now and then rough. ", "definitions": "A local mode here lies outside the perfect crystal's phonon bands (over 1% above their top, or in a gap and 2.5% clear of them), and has at least 30% of its kinetic energy on the light atoms and their neighbours. The defect's other atoms may have modes of their own, which are given apart, and only where they were calculated and lie over 2% above the bands. The point group is that of the atoms within about 3 Å of the defect, to 0.05 Å. Modes that it makes degenerate are given as one, at their mean, since the cell's shape and its k-points can split them, and can lower the point group too. Wavenumbers are harmonic unless they're called anharmonic, and are for each element's commonest isotope. Whether a mode shows in infrared absorption or Raman scattering isn't calculated. A light atom's force constants and own wavenumbers are with every other atom held, along its three principal axes, and aren't lines of a spectrum. Its quartiles are those of the wavenumbers among which its kinetic energy along that axis is shared once all atoms move. Inside the host's bands these are rough, since they rest mostly on the perfect crystal's force constants, and are no sharp lines. A small v is a vacancy.", "structure_in_r²SCAN": {"shape": "One O lies on a 4-fold site of N, with 3 B at 1.51 to 1.52 Å. A 4-fold site of B is empty, 1.73 Å from the O.", "point_group": "C3v", "atoms_Å": {"O#1": "0.000 0.000 0.000", "B#2": "0.984 0.815 -0.814", "B#3": "-0.822 -0.989 -0.816", "B#4": "-0.822 0.817 0.990"}, "largest_force_left_eV/Å": 0.009}, "electrons_in_r²SCAN": {"net_spin_μB": 0, "least_gap_within_one_spin_at_the_k_point_eV": 4.01, "energies_of_other_net_spins_above_it_unrelaxed_eV": {"2 μB": 4.24}}, "top_of_the_host's_phonon_bands_in_r²SCAN": "1312 cm⁻¹, from the force constants of a perfect cell of 216 sites. Those lack the long-range field of the longest longitudinal optical waves, which may lie higher, or in a gap. Without that field a gap among the optical bands can also close, and a mode in it then isn't listed.", "local_modes": "In r²SCAN none was found about O#1, whose motion is shared among the host's own modes, or only weakly localised.", "light_atoms_in_r²SCAN": [{"atom": "O#1", "neighbours_Å": {"B#2": 1.514, "B#3": 1.523, "B#4": 1.524}, "principal_axes": [{"axis": "0.81 0.45 -0.38", "force_constant_eV/Å²": 31.9, "own_wavenumber_cm⁻¹": 736, "quartiles_cm⁻¹": [580, 720, 840]}, {"axis": "-0.04 0.68 0.73", "force_constant_eV/Å²": 30.6, "own_wavenumber_cm⁻¹": 721, "quartiles_cm⁻¹": [550, 700, 830]}, {"axis": "-0.59 0.57 -0.57", "force_constant_eV/Å²": 20.3, "own_wavenumber_cm⁻¹": 588, "quartiles_cm⁻¹": [450, 560, 640]}]}], "own_wavenumber_of_O#1_along_its_stiffest_axis": {"by_method_cm⁻¹": {"r²SCAN": 736, "HSE06": 751, "PBEsol": 734, "RPBE": 736, "r²SCAN in the larger cell": 732}, "methods'_range_as_%_of_their_mean": 2.2}, "bonds_by_method_Å": {"mean from O#1 to B#2, B#3 and B#4": {"r²SCAN": 1.52, "HSE06": 1.517, "PBEsol": 1.52, "RPBE": 1.523, "r²SCAN in the larger cell": 1.519}}, "host_crystal": {"primitive_cell_Å": ["1.8049 -1.8049 0.0000", "-1.8049 0.0000 -1.8049", "1.8049 1.8049 0.0000"], "supercell_matrices": {"96 sites": [[2, -2, 0], [4, 3, 3], [-2, 1, 3]]}}, "run_times": ["r²SCAN relaxation, force constants and local modes, in VASP, in the small cell (95 atoms): 482 s on 16 vCPUs (AMD EPYC).", "HSE06 relaxation and displacements, in VASP, in the small cell (95 atoms): 804 s on 16 vCPUs (AMD EPYC).", "PBEsol relaxation and displacements, in VASP, in the small cell (95 atoms): 106 s on 16 vCPUs (AMD EPYC).", "RPBE relaxation and displacements, in VASP, in the small cell (95 atoms): 142 s on 16 vCPUs (AMD EPYC).", "r²SCAN relaxation and displacements, in VASP, in the main cell (215 atoms): 933 s on 16 vCPUs (AMD EPYC).", "r²SCAN single point at another spin, in VASP, in the small cell (95 atoms): 114 s on 16 vCPUs (Intel Xeon)."]}